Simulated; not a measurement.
{"series": "Thermal ALD on RuAl(100) from Ru3(CO)12", "what_changes": "the co-reactant", "about": "These values are gathered from the members' own records, and the series may have further members that aren't given here. A pair of members is compared in the methods that have both. The methods disagree on it if two put it in opposite orders, each by more than any stated margin, and it's otherwise too close to tell if one is within that margin. Signs are counted likewise. A percentage is null where the mean size is within the margin. Agreement between methods doesn't show that they're right.", "quantities": [{"quantity": "the width of the film's window of self-limited growth up to 400 °C, in K (25 for each temperature in it)", "methods_and_checks": ["Our own mean-field simulations of thermal ALD on one face of the film, every 25 °C from 50 to 650 °C, with rate constants from plane-wave DFT: rev-vdW-DF2's structures and vibrations, and each functional's single points. Doses are 10 Pa of the precursor for 2 s and 100 Pa of each co-reactant for 10 s. optB88-vdW is close kin to rev-vdW-DF2, and RPBE has no dispersion, which can give a molecule a false barrier to landing. The model has only the film's own surface and buries free carbon only where a quantity says so, so it can miss the decomposition that ends a real window. It assumes that by-products never return, so that an uphill cycle can run, that a dose of Si or B limits itself, and that just one layer of a compound film can react in a cycle, and mixes freely. It also assumes that H and a co-reactant's own species don't crowd the precursor's, though in DFT's layers they do. Many windows rest on that, so a note gives rev-vdW-DF2's value with shared crowding where it differs. Each cycle has its own list of steps, whose choice can change a carbon-bearing precursor's growth hundreds of times, and decide whether there is any. A full layer can jam, since a step's products need their whole size in it, which can give a false lack of growth. Growth can be very sensitive to those sizes: making one residue 7% smaller cut one cycle's a hundredfold, and giving fragments that differ only in H their own sizes, in place of one, moved some onsets by over 200 K, in several functionals alike. Growth counts as the film's where it's near its composition, the precursor doesn't go on depositing with its residues, and no one foreign solid stays favoured, with over one atom a nm² of its foreign elements on the face, through all the doses (in unlimited growth, the precursor's) of the last cycle, or of most of the last ones where they swing. One usually is after some dose, so a real film may be impure. Growth doesn't count as self-limited where a longer dose of the precursor, or of a co-reactant with Al or Zn, was found to raise the deposit steeply, to several layers. All four functionals put every checked deposition from a halide, a carbonyl or RuO4 too far uphill, by about half of its enthalpy's mean size, so a lack of growth, or etching, may be false even where they agree. This model missed our pass mark against published processes (70% of each outcome right, and temperatures within 50 K, better than guessing their median and 75% in order). So did an earlier version, whose cases guided its changes. It ran at its own doses, on flat faces, and is fitted to no case, but wasn't built blind to any. Growth counted, self-limited or not, at any temperature that the paper tried, unless one foreign solid stayed favoured. The figures are rev-vdW-DF2's. Its new cases are too few for a pass. Of 6 processes that grew the metal, it grew it in 3, but all of those are just old cases with one more dose. In 6 that grew an oxide or a nitride, it grew no metal, but nothing else either. For 7 precursors, its temperatures of decomposition were a mean 219 K from the published ones (42% of the absolute temperature; +162 K with its sign), or 120 K (23%; +40 K) if their carbon can become graphite, against 85 K for guessing their median. Many of the published ones are only upper bounds, and one is disputed. On the old cases, which are no test of the changes, it grew the metal in 19 of the 24 that did (RPBE in 4, and rev-vdW-DF2 in 2 if every adsorbate crowds every other), and wrongly in 3 of the 11 that didn't. It was off by 78 K (16%; +58 K) in 18 lowest reported temperatures of growth, against 47 K for guessing, and by 267 K (50%; +255 K) in 8 of decomposition, or 126 K (24%; +37 K) with graphite, against 86 K. Temperatures outside 50 to 650 °C count as those ends, and without graphite 9 of the 15 precursors didn't decompose below 650 °C. Most of the processes that grew the metal burn the ligands of Ru, Rh or Ir, and none confirms the model's growth from a chloride, or of a silicide or an aluminide. The model also missed our pass mark on published processes for Co, Cu, Ni, Pt, W and four nitrides, with no silicide or aluminide among them. They were listed beforehand, but the model was then changed after runs on closely related cycles, and a few weren't calculated. In rev-vdW-DF2 it grew the metal in 13 of 15 that did (7 if every adsorbate crowds every other, and 4 in RPBE), though two of those were only a Cu precursor's own decomposition. The count stayed at 13 until more of nitrogen's steps were added, which made it 14, but that came after these results had been seen, so the gain is no test. It grew the metal in just 2 of 12 more that had been set aside as poorer tests. It grew a conducting nitride in 2 of 10 that did, and only from 450 °C. Of 28 that gave an oxide, another nitride or nothing, it wrongly grew the conductor in 11 (4 with that crowding), and nothing in 14. With O₂ or O₃ as the only co-reactant, all 12 processes of Co, Cu, Ni and W really gave oxides, but it gave the metal in 7. It was off by a mean 122 K (23% of the absolute temperature; +89 K with its sign) in 11 lowest reported temperatures of growth, most of all on the nitrides, against 79 K for guessing their median. In 11 temperatures of decomposition, many only bounds and none on Cu or Ni, it was off by 264 K (51%; +264 K), or 135 K (26%; +84 K) with graphite, against 66 K. Those figures count as 650 °C the 2 that didn't grow below that, and the 7 that didn't decompose (1 with graphite)."], "members": [{"member": "Al(C2H5)3", "note": "Any metal from the precursor by itself grows at this compound face's rates, though it would soon cover the face, so such growth may be false. The precursor's carbon has no sink in the model's main runs, so any that stays shuts the face, and limits the growth by assumption. A lack of deposition by the precursor alone, or a window's upper end, is therefore no sign that it's stable. In the other limit, if its carbon can also become graphite with no barrier, which may be too easy, the precursor alone first goes on depositing at 425 °C in rev-vdW-DF2. Only bare C atoms and chains become graphite, so any other fragments can jam the face, and delay that by over 100 K.", "rev-vdW-DF2": 0.0, "r²SCAN+rVV10": 0.0, "optB88-vdW": 0.0, "RPBE": 0.0}, {"member": "Al(CH3)2Cl and then H2", "note": "Any metal from the precursor by itself grows at this compound face's rates, though it would soon cover the face, so such growth may be false. The precursor's carbon has no sink in the model's main runs, so any that stays shuts the face, and limits the growth by assumption. A lack of deposition by the precursor alone, or a window's upper end, is therefore no sign that it's stable. In the other limit, if its carbon can also become graphite with no barrier, which may be too easy, the precursor alone first goes on depositing at 425 °C in rev-vdW-DF2. Only bare C atoms and chains become graphite, so any other fragments can jam the face, and delay that by over 100 K.", "rev-vdW-DF2": 0.0, "r²SCAN+rVV10": 0.0, "optB88-vdW": 0.0, "RPBE": 0.0}, {"member": "Al(CH3)3", "note": "Any metal from the precursor by itself grows at this compound face's rates, though it would soon cover the face, so such growth may be false. The precursor's carbon has no sink in the model's main runs, so any that stays shuts the face, and limits the growth by assumption. A lack of deposition by the precursor alone, or a window's upper end, is therefore no sign that it's stable. In the other limit, if its carbon can also become graphite with no barrier, which may be too easy, the precursor alone first goes on depositing at 425 °C in rev-vdW-DF2. Only bare C atoms and chains become graphite, so any other fragments can jam the face, and delay that by over 100 K.", "rev-vdW-DF2": 0.0, "r²SCAN+rVV10": 0.0, "optB88-vdW": 0.0, "RPBE": 0.0}, {"member": "Al(CH3)3 and then H2", "note": "Any metal from the precursor by itself grows at this compound face's rates, though it would soon cover the face, so such growth may be false. The precursor's carbon has no sink in the model's main runs, so any that stays shuts the face, and limits the growth by assumption. A lack of deposition by the precursor alone, or a window's upper end, is therefore no sign that it's stable. In the other limit, if its carbon can also become graphite with no barrier, which may be too easy, the precursor alone first goes on depositing at 425 °C in rev-vdW-DF2. Only bare C atoms and chains become graphite, so any other fragments can jam the face, and delay that by over 100 K.", "rev-vdW-DF2": 0.0, "r²SCAN+rVV10": 0.0, "optB88-vdW": 0.0, "RPBE": 0.0}, {"member": "Al(CH3CH(CH2)CH3)3", "note": "Any metal from the precursor by itself grows at this compound face's rates, though it would soon cover the face, so such growth may be false. The precursor's carbon has no sink in the model's main runs, so any that stays shuts the face, and limits the growth by assumption. A lack of deposition by the precursor alone, or a window's upper end, is therefore no sign that it's stable. In the other limit, if its carbon can also become graphite with no barrier, which may be too easy, the precursor alone first goes on depositing at 425 °C in rev-vdW-DF2. Only bare C atoms and chains become graphite, so any other fragments can jam the face, and delay that by over 100 K.", "rev-vdW-DF2": 0.0, "r²SCAN+rVV10": 0.0, "optB88-vdW": 0.0, "RPBE": 0.0}, {"member": "Al(N(CH3)2)3 and then H2", "note": "Any metal from the precursor by itself grows at this compound face's rates, though it would soon cover the face, so such growth may be false. The precursor's carbon has no sink in the model's main runs, so any that stays shuts the face, and limits the growth by assumption. A lack of deposition by the precursor alone, or a window's upper end, is therefore no sign that it's stable. In the other limit, if its carbon can also become graphite with no barrier, which may be too easy, the precursor alone first goes on depositing at 425 °C in rev-vdW-DF2. Only bare C atoms and chains become graphite, so any other fragments can jam the face, and delay that by over 100 K.", "rev-vdW-DF2": 0.0, "r²SCAN+rVV10": 0.0, "optB88-vdW": 0.0, "RPBE": 0.0}, {"member": "AlCl3 and then H2", "note": "Any metal from the precursor by itself grows at this compound face's rates, though it would soon cover the face, so such growth may be false. The precursor's carbon has no sink in the model's main runs, so any that stays shuts the face, and limits the growth by assumption. A lack of deposition by the precursor alone, or a window's upper end, is therefore no sign that it's stable. In the other limit, if its carbon can also become graphite with no barrier, which may be too easy, the precursor alone first goes on depositing at 425 °C in rev-vdW-DF2. Only bare C atoms and chains become graphite, so any other fragments can jam the face, and delay that by over 100 K.", "rev-vdW-DF2": 0.0, "r²SCAN+rVV10": 0.0, "optB88-vdW": 0.0, "RPBE": 0.0}, {"member": "AlH(CH3)2", "note": "Any metal from the precursor by itself grows at this compound face's rates, though it would soon cover the face, so such growth may be false. The precursor's carbon has no sink in the model's main runs, so any that stays shuts the face, and limits the growth by assumption. A lack of deposition by the precursor alone, or a window's upper end, is therefore no sign that it's stable. In the other limit, if its carbon can also become graphite with no barrier, which may be too easy, the precursor alone first goes on depositing at 425 °C in rev-vdW-DF2. Only bare C atoms and chains become graphite, so any other fragments can jam the face, and delay that by over 100 K. No calculated solid limits how fast AlH3 can leave, so that volatility is assumed.", "rev-vdW-DF2": 0.0, "r²SCAN+rVV10": 0.0, "optB88-vdW": 0.0, "RPBE": 0.0}, {"member": "AlH3(N(CH3)3)", "note": "Any metal from the precursor by itself grows at this compound face's rates, though it would soon cover the face, so such growth may be false. The precursor's carbon has no sink in the model's main runs, so any that stays shuts the face, and limits the growth by assumption. A lack of deposition by the precursor alone, or a window's upper end, is therefore no sign that it's stable. In the other limit, if its carbon can also become graphite with no barrier, which may be too easy, the precursor alone first goes on depositing at 425 °C in rev-vdW-DF2. Only bare C atoms and chains become graphite, so any other fragments can jam the face, and delay that by over 100 K. No calculated solid limits how fast AlH3 can leave, so that volatility is assumed.", "rev-vdW-DF2": 0.0, "r²SCAN+rVV10": 0.0, "optB88-vdW": 0.0, "RPBE": 0.0}], "agreement": {"margin": 25.0, "all methods but RPBE": {"on_each_member's_sign": {"agree": 0, "disagree": 0, "too_close_to_tell": 9}, "on_each_pair's_order": {"agree": 0, "disagree": 0, "too_close_to_tell": 36}}, "all methods": {"on_each_member's_sign": {"agree": 0, "disagree": 0, "too_close_to_tell": 9}, "on_each_pair's_order": {"agree": 0, "disagree": 0, "too_close_to_tell": 36}}, "r²SCAN+rVV10 against rev-vdW-DF2": {"on_each_member's_sign": {"agree": 0, "disagree": 0, "too_close_to_tell": 9}, "on_each_pair's_order": {"agree": 0, "disagree": 0, "too_close_to_tell": 36}, "mean_difference": 0.0, "mean_absolute_difference_as_percent_of_the_mean_size": null, "mean_absolute_difference_in_changes_between_members_as_percent_of_their_mean_size": null}, "optB88-vdW against rev-vdW-DF2": {"on_each_member's_sign": {"agree": 0, "disagree": 0, "too_close_to_tell": 9}, "on_each_pair's_order": {"agree": 0, "disagree": 0, "too_close_to_tell": 36}, "mean_difference": 0.0, "mean_absolute_difference_as_percent_of_the_mean_size": null, "mean_absolute_difference_in_changes_between_members_as_percent_of_their_mean_size": null}, "RPBE against rev-vdW-DF2": {"on_each_member's_sign": {"agree": 0, "disagree": 0, "too_close_to_tell": 9}, "on_each_pair's_order": {"agree": 0, "disagree": 0, "too_close_to_tell": 36}, "mean_difference": 0.0, "mean_absolute_difference_as_percent_of_the_mean_size": null, "mean_absolute_difference_in_changes_between_members_as_percent_of_their_mean_size": null}}}]}